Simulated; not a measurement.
{"material": "P-4m2 InGaP₂(100) [zincblende (110)] on I4₁/a SrAu₂O₄(110)", "family": "junctions of semiconductors and insulators", "design": {"substrate": "SrAu2O4", "film": "InGaP2", "fit": 1}, "method": "One abrupt interface between two stoichiometric slabs in vacuum, at 0 K, with the film strained to the substrate. Indices are on the axes of each space group's standard setting. Each crystal was relaxed beforehand in r²SCAN+rVV10 in VASP. The learned potential PET-MAD ranked its faces and endings, and with D3 chose the arrangement, and but for magnetic metals and some other magnets set the film's thinning and inner displacements and each slab's far face, which DFT holds as they are. r²SCAN+rVV10 in our DFT code (PAW, 480 eV, dipole correction) relaxed up to 6 Å on each side of the interface, and the same atoms of each slab alone, for up to three pairs of endings. The values are those of the pair with the highest work of separation less the cost of its two cuts, which is the potential's less what the bare slabs gain in DFT. Band edges are those of the unstrained bulk crystals in HSE06, plus any spin–orbit shift from r²SCAN in VASP, lined up by the atoms' potentials in each slab's middle, and followed to the interface along any field there.", "check_against_measurements": {"summary": "The valence offsets were compared with published measurements on 103 pairs, whatever face was measured, and the conduction offsets on 40, many of them derived from measured gaps. They were 0.91 and 0.93 eV off (root mean square). Half of the valence offsets were within 0.38 eV, but 19 missed by over 1 eV, and the worst by 3.9 eV. Sorted afterwards, those with a face that is said to be made neutral by a partly filled plane, or with a warning of a field, did no better than predicting no change, and those with a gap of over 6 eV were about 1.2 eV off. The work and the dipole are unchecked. About a fifth of the library was added after this comparison: most of its magnets, ordered alloys and semimetals, every crystal of over 24 atoms, and those with Pr, Nd or a noble gas.", "properties": {"valence offset": {"bar": "missed, with a mean error in a change of 0.92 eV, against a bar of 0.35 and 1.76 for predicting no change", "least_change_taken_as_resolved": "0.95 eV"}, "conduction offset": {"bar": "missed, with a mean error in a change of 0.70 eV, against a bar of 0.35 and 1.42 for predicting no change", "least_change_taken_as_resolved": "0.95 eV"}}}, "known_limit": "Our DFT code often warns that a k-mesh, which is shifted off Γ, lacks the crystal's symmetry. For 107 bulk crystals with that warning, the HSE06 gaps were within 0.1 eV of VASP's. Its effect on the slabs is untested.", "warnings": ["Under this face, InGaP₂'s ordered cell has planes with unlike shares of In and Ga, where a random alloy's are alike. So its bare levels and the values belong to this ordering and ending, and needn't be the alloy's.", "InGaP₂ is a small ordered cell, which stands for a crystal whose mixed atoms are usually disordered. Its gap and band edges may differ from a random one's by a few tenths of an eV.", "Nothing tests how far the two crystals would react in time, or whether this interface could be grown. Other faces, endings or oxygen contents can give very different values."], "caution": "Some of these results are doubtful; see the notes after them.", "substrate": {"formula": "SrAu2O4", "space_group": "I4_1/a", "lattice_lengths_A": [6.176, 6.176, 10.201], "face": "(110)", "cells_in_the_ending": 1, "outer_planes_before_relaxing": "Au, O₂ at 0.7 Å, SrO at 1.2 Å, O at 1.7 Å (the cut goes through a plane of Au₂, and leaves it partly filled, with Au)", "on_the_relaxed_bare_face": "each element's outermost atom lies at a depth of 0.0 Å for Au, 0.1 Å for O and 0.8 Å for Sr", "hse06_gap_eV": 3.13, "r2scan_rvv10_gap_without_spin_orbit_coupling_eV": 1.93, "spin_orbit_coupling_included": true, "bare_ionisation_energy_eV": 6.53, "bare_electron_affinity_eV": 3.4}, "film": {"formula": "InGaP2", "space_group": "P-4m2", "lattice_lengths_A": [3.985, 3.985, 5.709], "face": "(100)", "cells_in_the_ending": 1, "outer_planes_before_relaxing": "GaP, InP at 2.0 Å", "on_the_relaxed_bare_face": "each element's outermost atom lies at a depth of 0.0 Å for P, 0.7 Å for Ga and 2.2 Å for In", "note": "The lattice lengths are the unstrained crystal's, and the bare levels the strained film's.", "hse06_gap_eV": 1.78, "r2scan_rvv10_gap_without_spin_orbit_coupling_eV": 1.39, "spin_orbit_coupling_included": true, "bare_ionisation_energy_eV": 5.74, "bare_electron_affinity_eV": 3.96}, "fit": "4 cells of InGaP₂(100) on 2 of SrAu₂O₄(110), with [01-1] along [1-11], in 89.1 Å² and 222 atoms; the film is strained by +1.5% and −3.6% in the plane and +1.0% along its normal", "values": {"valence_offset_eV": 1.53, "conduction_offset_eV": 0.18, "work_of_separation_J_per_m2": 2.5, "shortest_distance_across_A": 1.55, "interface_dipole_eV": 0.73, "alignment": "staggered (type II), with the lower conduction edge in SrAu₂O₄ and the higher valence edge in InGaP₂"}, "standard_errors": {"valence_offset_eV": 0.07, "conduction_offset_eV": 0.07, "interface_dipole_eV": 0.07}, "definitions": {"valence_offset_eV": "The film's valence edge less the substrate's.", "conduction_offset_eV": "The film's conduction edge less the substrate's.", "work_of_separation_J_per_m2": "The energy to part the interface into two relaxed slabs, with the film still strained.", "shortest_distance_across_A": "The shortest distance between an atom of the substrate and one of the film.", "interface_dipole_eV": "How far joining raises the film's levels against the substrate's, from where a common vacuum level puts them.", "standard_errors": "Rough allowances for tied endings, a field in a slab, charge in r²SCAN's bands or a semimetal's gap on the k-mesh. They aren't statistical, and leave out the method's own error."}, "search": ["the learned potential PET-MAD, with D3's dispersion, relaxed 32 placings of 2 pairs of endings, and has a work of separation of 2.48 J/m² for this one", "SrAu₂O₄ ends, before relaxing and in one cell of its face, in Au, O₂ at 0.7 Å, SrO at 1.2 Å, O at 1.7 Å (the cut goes through a plane of Au₂, and leaves it partly filled, with Au)", "InGaP₂ ends, before relaxing and in one cell of its face, in GaP, InP at 2.0 Å", "InGaP₂'s indices are on its ordered cell's axes, and its (100) is the (110) face of its parent zincblende"], "other_endings": ["in the same DFT with InGaP₂ ending in InP, GaP at 2.0 Å, which ranks 0.46 J/m² behind: valence offset +1.86 eV, conduction offset +0.52 eV, dipole +0.70 eV and work of separation 2.04 J/m², with a bare ionisation energy of 5.37 eV for InGaP₂ and P–O nearest across (its joined cell's furthest atom, of In, moved 2.47 Å; less sure, for a field in a slab, next to no gap in the joined cell, states deep in a bare slab's gap and a rearranged joined cell)"], "bonding": "shortest distance across 1.55 Å (P–O, the film's atom first); contacts within 1.17 times their covalent radii and 0.7 Å of both atoms' shortest: P–O 2.2 per nm² at 1.55–1.61 Å, Ga–O 3.4 per nm² at 1.85–1.88 Å, P–Au 1.1 per nm² at 2.25 Å, Ga–Au 1.1 per nm² at 2.53 Å, P–Sr 1.1 per nm² at 2.84 Å", "structure": {"cell_A": [[6.714, 0.0, 0.0], [-2.069, 13.269, 0.0], [0.0, 0.0, 57.6]], "symbols": "Au O O Sr O O Au Au O O Sr O O Au Au O O Sr O O Au Au O O Sr O O Au Au O O Sr O O Au Au O O Sr O O Au Au O O Sr O O Au Au O O Sr O O Au Au O O Sr O O Au Au O O Sr O O Au Au O O Sr O O Au Au O O Sr O O Au Au O O Sr O O Au Au O O Sr O O Au Au O O Sr O O Au Au O O Sr O O Au Au O O Sr O O Au Au O O Sr O O Au In P Ga P In P Ga P In P Ga P In P Ga P In P Ga P In P Ga P In P Ga P In P Ga P In P Ga P In P Ga P In P Ga P In P Ga P In P Ga P In P Ga P In P Ga P In P Ga P In P Ga P In P Ga P In P Ga P In P Ga P In P Ga P In P Ga P In P Ga P In P Ga P", "substrate_atoms": 126, "positions_from_the_learned_potential_A": [[0.88, 2.78, 7.29], [2.27, 1.51, 7.61], [5.89, 2.56, 8.04], [4.53, 13.19, 8.44], [4.19, 0.12, 8.68], [4.47, 4.5, 9.1], [2.6, 4.98, 9.4], [3.2, 1.68, 9.37], [0.69, 5.54, 9.88], [2.1, 3.19, 10.14], [6.16, 3.36, 10.45], [-0.01, 0.77, 10.8], [4.2, 1.76, 11.1], [5.03, 0.01, 11.61], [1.67, 0.0, 11.56], [4.81, 4.88, 12.13], [2.31, 5.88, 12.38], [2.83, 3.32, 12.63], [0.24, 3.44, 12.97], [1.61, 1.11, 13.26], [-0.26, 1.66, 13.76], [-0.78, 4.98, 13.76], [4.59, 2.21, 14.27], [4.92, 6.51, 14.56], [3.36, 0.0, 14.86], [2.84, 4.08, 15.15], [0.33, 5.08, 15.44], [1.16, 3.32, 15.95], [4.52, 3.32, 15.95], [1.99, 1.56, 16.46], [6.2, 2.55, 16.74], [0.0, -0.0, 17.04], [4.12, 0.12, 17.33], [4.45, 4.43, 17.62], [2.58, 4.98, 18.13], [3.1, 1.66, 18.13], [0.72, 5.52, 18.64], [2.08, 3.2, 18.93], [-0.52, 3.32, 19.22], [0.0, 0.77, 19.52], [4.21, 1.76, 19.81], [5.04, -0.0, 20.31], [0.64, 6.63, 20.31], [4.83, 4.88, 20.82], [2.32, 5.87, 21.11], [2.84, 3.35, 21.4], [0.27, 3.47, 21.69], [1.6, 1.13, 21.98], [6.45, 1.68, 22.43], [-0.76, 4.99, 22.48], [4.58, 2.25, 22.98], [4.9, 6.51, 23.28], [3.4, 0.02, 23.61], [2.95, 4.19, 23.97], [0.4, 5.12, 24.14], [1.23, 3.34, 24.6], [4.64, 3.3, 24.67], [2.02, 1.56, 25.07], [6.3, 2.41, 25.21], [-2.03, 13.24, 25.35], [4.39, 0.46, 26.3], [5.0, 4.29, 26.5], [2.65, 2.43, 26.89], [-0.16, 9.42, 7.29], [1.24, 8.14, 7.61], [4.86, 9.2, 8.04], [5.56, 6.56, 8.44], [3.16, 6.75, 8.68], [3.44, 11.14, 9.1], [1.57, 11.62, 9.4], [2.17, 8.32, 9.37], [-0.34, 12.18, 9.88], [1.07, 9.82, 10.14], [5.12, 9.99, 10.45], [-1.04, 7.41, 10.8], [3.17, 8.39, 11.1], [4.0, 6.64, 11.61], [0.64, 6.64, 11.56], [3.78, 11.52, 12.13], [1.27, 12.51, 12.38], [1.79, 9.95, 12.63], [-0.79, 10.07, 12.97], [0.57, 7.74, 13.26], [5.42, 8.29, 13.76], [-1.81, 11.61, 13.76], [3.56, 8.84, 14.27], [3.89, 13.15, 14.56], [2.32, 6.63, 14.86], [1.81, 10.72, 15.15], [-0.7, 11.71, 15.44], [0.13, 9.95, 15.95], [3.48, 9.95, 15.95], [0.96, 8.19, 16.46], [5.16, 9.18, 16.74], [-1.03, 6.63, 17.04], [3.08, 6.75, 17.33], [3.41, 11.06, 17.62], [1.55, 11.61, 18.13], [2.06, 8.29, 18.13], [-0.32, 12.16, 18.64], [1.05, 9.83, 18.93], [-1.55, 9.95, 19.22], [-1.03, 7.4, 19.52], [3.17, 8.39, 19.81], [4.0, 6.63, 20.31], [-0.39, 13.27, 20.31], [3.8, 11.51, 20.82], [1.29, 12.5, 21.11], [1.82, 9.96, 21.43], [-0.77, 10.03, 21.69], [0.57, 7.73, 22.01], [5.42, 8.29, 22.51], [-1.77, 11.57, 22.44], [3.56, 8.85, 23.08], [3.85, 13.13, 23.11], [2.35, 6.67, 23.66], [1.93, 10.75, 24.06], [-0.58, 11.64, 24.06], [0.22, 9.91, 24.74], [3.61, 9.91, 24.81], [0.99, 8.18, 25.51], [5.27, 9.03, 25.4], [5.66, 6.57, 25.58], [3.4, 6.73, 26.4], [3.75, 11.08, 26.45], [1.31, 12.01, 26.9], [1.71, 11.38, 49.74], [-0.58, 7.15, 50.31], [0.26, 7.78, 48.17], [0.23, 10.19, 48.13], [1.4, 11.14, 46.08], [-0.74, 7.04, 46.12], [0.26, 7.78, 44.1], [0.22, 10.17, 44.1], [1.4, 11.12, 42.09], [-0.76, 7.01, 42.09], [0.26, 7.78, 40.07], [0.22, 10.17, 40.07], [1.4, 11.12, 38.06], [-0.76, 7.01, 38.06], [0.26, 7.78, 36.05], [0.22, 10.17, 36.05], [1.4, 11.12, 34.04], [-0.76, 7.01, 34.04], [0.25, 7.73, 31.94], [0.22, 10.13, 32.05], [1.39, 11.15, 30.06], [-0.57, 7.08, 29.78], [1.03, 8.36, 27.36], [0.21, 10.38, 27.99], [3.91, 8.06, 49.74], [1.61, 3.84, 50.31], [2.46, 4.47, 48.17], [2.43, 6.87, 48.13], [3.6, 7.83, 46.08], [1.45, 3.72, 46.12], [2.45, 4.46, 44.1], [2.42, 6.86, 44.1], [3.6, 7.8, 42.09], [1.44, 3.69, 42.09], [2.45, 4.46, 40.07], [2.42, 6.86, 40.07], [3.6, 7.8, 38.06], [1.44, 3.69, 38.06], [2.45, 4.46, 36.05], [2.42, 6.86, 36.05], [3.6, 7.8, 34.04], [1.44, 3.69, 34.04], [2.45, 4.53, 32.1], [2.47, 6.89, 31.96], [3.73, 7.74, 29.89], [1.27, 3.66, 30.25], [2.32, 4.41, 28.38], [2.61, 6.68, 27.74], [-0.61, 4.74, 49.74], [3.81, 0.52, 50.31], [4.66, 1.15, 48.17], [4.62, 3.55, 48.13], [5.79, 4.51, 46.08], [3.65, 0.41, 46.12], [4.65, 1.14, 44.1], [4.61, 3.54, 44.1], [5.79, 4.48, 42.09], [3.64, 0.37, 42.09], [4.65, 1.14, 40.07], [4.61, 3.54, 40.07], [5.79, 4.48, 38.06], [3.64, 0.37, 38.06], [4.65, 1.14, 36.05], [4.61, 3.54, 36.05], [5.79, 4.48, 34.04], [3.64, 0.37, 34.04], [4.69, 1.13, 32.03], [4.58, 3.55, 32.02], [5.66, 4.63, 30.02], [3.77, 0.42, 30.03], [4.99, 1.0, 27.98], [4.56, 3.47, 27.81], [1.58, 1.42, 49.74], [3.94, 10.47, 50.31], [4.78, 11.1, 48.17], [0.11, 0.24, 48.13], [1.27, 1.19, 46.08], [3.77, 10.36, 46.12], [4.78, 11.09, 44.1], [0.09, 0.22, 44.1], [1.27, 1.17, 42.09], [3.76, 10.32, 42.09], [4.78, 11.09, 40.07], [0.09, 0.22, 40.07], [1.27, 1.17, 38.06], [3.76, 10.32, 38.06], [4.78, 11.09, 36.05], [0.09, 0.22, 36.05], [1.27, 1.17, 34.04], [3.76, 10.32, 34.04], [4.78, 11.04, 32.01], [0.11, 0.16, 32.1], [1.39, 1.14, 30.18], [3.72, 10.27, 30.03], [4.69, 11.13, 28.04], [0.43, 0.22, 28.15]], "relaxed_positions_A": [[0.88, 2.78, 7.29], [2.27, 1.51, 7.61], [5.89, 2.56, 8.04], [4.53, 13.19, 8.44], [4.19, 0.12, 8.68], [4.47, 4.5, 9.1], [2.6, 4.98, 9.4], [3.2, 1.68, 9.37], [0.69, 5.54, 9.88], [2.1, 3.19, 10.14], [6.16, 3.36, 10.45], [-0.01, 0.77, 10.8], [4.2, 1.76, 11.1], [5.03, 0.01, 11.61], [1.67, 0.0, 11.56], [4.81, 4.88, 12.13], [2.31, 5.88, 12.38], [2.83, 3.32, 12.63], [0.24, 3.44, 12.97], [1.61, 1.11, 13.26], [-0.26, 1.66, 13.76], [-0.78, 4.98, 13.76], [4.59, 2.21, 14.27], [4.92, 6.51, 14.56], [3.36, 0.0, 14.86], [2.84, 4.08, 15.15], [0.33, 5.08, 15.44], [1.16, 3.32, 15.95], [4.52, 3.32, 15.95], [1.99, 1.56, 16.46], [6.2, 2.55, 16.74], [0.0, 0.0, 17.04], [4.12, 0.12, 17.33], [4.45, 4.43, 17.62], [2.58, 4.98, 18.13], [3.1, 1.66, 18.13], [0.72, 5.52, 18.64], [2.08, 3.2, 18.93], [-0.52, 3.32, 19.22], [0.0, 0.77, 19.52], [4.21, 1.76, 19.81], [5.04, 0.0, 20.31], [0.64, 6.63, 20.31], [4.83, 4.88, 20.82], [2.32, 5.87, 21.11], [2.84, 3.35, 21.4], [0.26, 3.47, 21.69], [1.6, 1.12, 21.97], [6.45, 1.69, 22.42], [-0.76, 4.99, 22.47], [4.58, 2.25, 22.97], [4.91, 6.51, 23.27], [3.41, 0.02, 23.62], [2.95, 4.19, 23.98], [0.39, 5.12, 24.13], [1.23, 3.35, 24.6], [4.65, 3.3, 24.67], [2.02, 1.58, 25.06], [6.3, 2.43, 25.24], [-2.01, 13.25, 25.35], [4.41, 0.48, 26.27], [4.96, 4.31, 26.48], [2.71, 2.33, 26.91], [-0.16, 9.42, 7.29], [1.24, 8.14, 7.61], [4.86, 9.2, 8.04], [5.56, 6.56, 8.44], [3.16, 6.75, 8.68], [3.44, 11.14, 9.1], [1.57, 11.62, 9.4], [2.17, 8.32, 9.37], [-0.34, 12.18, 9.88], [1.07, 9.82, 10.14], [5.12, 9.99, 10.45], [-1.04, 7.41, 10.8], [3.17, 8.39, 11.1], [4.0, 6.64, 11.61], [0.64, 6.64, 11.56], [3.78, 11.52, 12.13], [1.27, 12.51, 12.38], [1.79, 9.95, 12.63], [-0.79, 10.07, 12.97], [0.57, 7.74, 13.26], [5.42, 8.29, 13.76], [-1.81, 11.61, 13.76], [3.56, 8.84, 14.27], [3.89, 13.15, 14.56], [2.32, 6.63, 14.86], [1.81, 10.72, 15.15], [-0.7, 11.71, 15.44], [0.13, 9.95, 15.95], [3.48, 9.95, 15.95], [0.96, 8.19, 16.46], [5.16, 9.18, 16.74], [-1.03, 6.63, 17.04], [3.08, 6.75, 17.33], [3.41, 11.06, 17.62], [1.55, 11.61, 18.13], [2.06, 8.29, 18.13], [-0.32, 12.16, 18.64], [1.05, 9.83, 18.93], [-1.55, 9.95, 19.22], [-1.03, 7.4, 19.52], [3.17, 8.39, 19.81], [4.0, 6.63, 20.31], [-0.39, 13.27, 20.31], [3.8, 11.51, 20.82], [1.29, 12.5, 21.11], [1.82, 9.96, 21.44], [-0.77, 10.04, 21.69], [0.57, 7.73, 22.0], [5.42, 8.29, 22.5], [-1.77, 11.58, 22.43], [3.56, 8.85, 23.07], [3.86, 13.14, 23.11], [2.35, 6.68, 23.67], [1.93, 10.75, 24.04], [-0.58, 11.66, 24.05], [0.22, 9.93, 24.72], [3.61, 9.91, 24.79], [0.99, 8.21, 25.48], [5.27, 9.05, 25.41], [5.67, 6.58, 25.58], [3.37, 6.72, 26.32], [3.73, 11.09, 26.42], [1.29, 12.05, 26.87], [1.73, 11.35, 49.74], [-0.56, 7.13, 50.3], [0.28, 7.76, 48.16], [0.25, 10.17, 48.12], [1.42, 11.12, 46.08], [-0.73, 7.02, 46.11], [0.28, 7.76, 44.09], [0.24, 10.15, 44.09], [1.42, 11.1, 42.08], [-0.74, 6.99, 42.08], [0.28, 7.76, 40.07], [0.24, 10.15, 40.07], [1.42, 11.1, 38.06], [-0.74, 6.99, 38.06], [0.28, 7.76, 36.05], [0.24, 10.15, 36.05], [1.42, 11.1, 34.03], [-0.74, 6.99, 34.03], [0.25, 7.71, 31.93], [0.23, 10.11, 32.04], [1.4, 11.14, 30.07], [-0.56, 7.08, 29.73], [1.01, 8.37, 27.34], [0.21, 10.42, 27.98], [3.93, 8.04, 49.74], [1.63, 3.82, 50.3], [2.48, 4.45, 48.16], [2.45, 6.85, 48.12], [3.61, 7.81, 46.08], [1.47, 3.7, 46.11], [2.47, 4.44, 44.09], [2.43, 6.84, 44.09], [3.61, 7.78, 42.08], [1.46, 3.67, 42.08], [2.47, 4.44, 40.07], [2.43, 6.84, 40.07], [3.61, 7.78, 38.06], [1.46, 3.67, 38.06], [2.47, 4.44, 36.05], [2.43, 6.84, 36.05], [3.61, 7.78, 34.03], [1.46, 3.67, 34.03], [2.46, 4.52, 32.1], [2.48, 6.87, 31.94], [3.71, 7.69, 29.84], [1.3, 3.65, 30.22], [2.34, 4.39, 28.33], [2.57, 6.65, 27.64], [-0.59, 4.72, 49.74], [3.83, 0.5, 50.3], [4.67, 1.13, 48.16], [4.64, 3.53, 48.12], [5.81, 4.49, 46.08], [3.67, 0.38, 46.11], [4.67, 1.12, 44.09], [4.63, 3.52, 44.09], [5.81, 4.46, 42.08], [3.66, 0.35, 42.08], [4.67, 1.12, 40.07], [4.63, 3.52, 40.07], [5.81, 4.46, 38.06], [3.66, 0.35, 38.06], [4.67, 1.12, 36.05], [4.63, 3.52, 36.05], [5.81, 4.46, 34.03], [3.66, 0.35, 34.03], [4.71, 1.12, 32.04], [4.6, 3.53, 32.0], [5.69, 4.63, 30.01], [3.79, 0.41, 30.03], [5.01, 1.0, 27.98], [4.56, 3.48, 27.79], [1.6, 1.4, 49.74], [3.96, 10.45, 50.3], [4.8, 11.08, 48.16], [0.12, 0.22, 48.12], [1.29, 1.17, 46.08], [3.79, 10.34, 46.11], [4.79, 11.07, 44.09], [0.11, 0.2, 44.09], [1.29, 1.14, 42.08], [3.78, 10.3, 42.08], [4.79, 11.07, 40.07], [0.11, 0.2, 40.07], [1.29, 1.14, 38.06], [3.78, 10.3, 38.06], [4.79, 11.07, 36.05], [0.11, 0.2, 36.05], [1.29, 1.14, 34.03], [3.78, 10.3, 34.03], [4.78, 11.01, 32.0], [0.13, 0.13, 32.09], [1.41, 1.12, 30.19], [3.72, 10.23, 30.0], [4.67, 11.11, 28.01], [0.44, 0.2, 28.16]], "largest_force_eV_per_A": 0.049}, "notes_on_the_results": {"warnings": ["The slab of SrAu₂O₄ carries a field, by which its levels are put 0.46 eV lower at the interface than in its middle. The values are less sure for that.", "Alone, the slab of SrAu₂O₄ has states deep in its gap, as a face that isn't fully reconstructed does. Its bare levels, the dipole and the work may therefore be far from a real surface's, and so may the line-up where the crystals hardly bond.", "The joined cell has rearranged, moving an atom of Au in SrAu₂O₄ by 3.8 Å, and another search could end elsewhere.", "The crystals have begun to react or mix, and the values include that. These atoms have lost at least half of their shortest bonds to their own crystal, and are bonded to the other: 1 O of SrAu₂O₄ (from Au to Ga), 1 O of SrAu₂O₄ (from Au to P) and 1 Au of SrAu₂O₄ (from O to P)."]}, "run_times": ["structure search with the learned potential PET-MAD and D3 (222 atoms): 497 s on 16 vCPUs (Intel Xeon).", "r²SCAN+rVV10 potentials and edges of a bulk crystal in our DFT code, 2 runs (4 to 14 atoms): 5 to 7 s each on 16 vCPUs (AMD EPYC).", "HSE06 band edges of a bulk crystal in our DFT code, 2 runs (4 to 14 atoms): 8 to 14 s each on 16 vCPUs (AMD EPYC).", "r²SCAN+rVV10 relaxation of a slab in our DFT code, 5 runs (96 to 222 atoms): 97 to 1,248 s each on 16 vCPUs (AMD EPYC).", "r²SCAN+rVV10 single point of a slab in our DFT code, 5 runs (96 to 222 atoms): 47 to 457 s each on 16 vCPUs (AMD EPYC, Intel Xeon)."]}